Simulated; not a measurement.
{"reaction": "MoCl4 + AlH(CH3)2 → MoHCl3 + Al(CH3)2Cl", "what": "Exchange of ligands in the gas: Cl on Mo changes places with H on the Al of AlH(CH3)2.", "about": "One reaction of two uncharged molecules in the gas. The first is a precursor for atomic layer or chemical vapour deposition, a fragment of one or the product of its earlier exchanges, and the other a co-reactant, etchant, by-product or radical that it may meet. Such reactions run where doses overlap, and are only analogues of those on a surface. The reaction was listed by rule, so the same pair may react faster in another way, and its molecules may never have been made. Each is taken as a monomer, though some, such as BH3 and many of Al's, dimerise. Formulas show which atoms are joined, and no multiple bonds.", "method": {"program": "PySCF 2.15.1, in Gaussian basis sets with density fitting. Elements beyond Kr have scalar-relativistic core potentials, and lighter ones no relativity.", "search": "The learned potential OrbMol-v2 searched each molecule's shapes, conformers and spins. It sought the path from random guesses with the bonds half made, and by drawing the free molecules together, and followed each saddle down on both sides. Isomers of one complex are taken to interconvert freely.", "structures": "The lowest few forms of each molecule and the lowest path's saddles were relaxed in ωB97X-D3(BJ), in def2-TZVP with def2-SVP on C and H. So were that path's intermediates, and the reactants' complex and the deepest one where the potential binds them by over 34 kJ/mol, in one whole spin. That functional also gave the harmonic vibrations (by finite differences), the dipoles, the Mayer bond orders and the Hirshfeld charges, whose free atoms are spherical, spin-restricted Hartree–Fock ones.", "energies": "Single points on those structures in def2-TZVPD, with no counterpoise correction. ωB97M-V is the main method, and each molecule has the spin that is lowest in it. Open shells are unrestricted, and so is a singlet saddle, pair's complex or molecule with a partly filled d shell, where ωB97X-D3(BJ) finds that lower. Those states were tested for stability only in that functional, from which the others start. The d⁰ molecules of Cr, Ru and Os were tested too, unless a doubt says otherwise, but are taken as open shells only where all four functionals prefer that by 8 kJ/mol or more, since exact exchange favours it. Other singlet molecules are restricted and untested. r²SCAN has no exact exchange, and usually puts barriers too low. Spin–orbit coupling is left out, but for the levels of free O, OH and halogen atoms, which are from separate first-order PBE0 runs in our DFT code.", "CCSD(T)": "On restricted Hartree–Fock orbitals with a frozen core, in def2-TZVPP, plus MP2's change on going to def2-QZVPP. It isn't extrapolated to a complete basis. Transition metals' outer s and p shells, and the d shells of Ga to Br and In to I, are correlated in these valence bases with no counterpoise correction, which overbinds their saddles and complexes (by up to 26 kJ/mol, or 39%, in a few tests in MP2).", "thermal_terms": "Ideal gases at 1 bar, of rigid rotors with unscaled harmonic vibrations, each in one conformer. The entropy of modes under about 100 cm⁻¹ is damped by Grimme's formula. All the methods share these terms.", "rates": "Transition-state theory from the free reactants over each saddle, with Eckart's tunnelling. That is in series with their meeting, as hard spheres 5 Å across, and with the products' parting, by detailed balance with such a meeting (or for a single product, with its falling apart at kT/h). They're forward rates, in the limit of high pressure, with any complex in a steady state. An error of 10 kJ/mol changes one eightfold at 300 °C. The shared entropies' error can be tenfold too, and isn't in the spread."}, "known_errors": ["Against measurements on small molecules, ωB97M-V missed three of our five marks. Its reaction enthalpies are off by 7 kJ/mol on average (8%) in 27 cases with no transition metal, which passed, and by 20 (24%) in 14 with one, which missed. Its 16 rates of abstraction are off threefold on average, which passed. Its 12 other rates are off twentyfold, and their changes between like cases by 106%, which missed. The worst are its only two of transition metals: Ti(NMe2)4 with NH3 is ten million times too slow, for no known reason, and Fe(CO)4 with H2, which changes spin, 20,000 times too fast. Its 20 activation energies are off by 7 kJ/mol (42%), which missed. In that order CCSD(T), which lacks that Ti case, is off by 6%, 16%, elevenfold, eightfold and 21%. Four more cases have no calculated rate. Nearly all the rates are of silanes and germanes, and none is of Mo, W, Ru, Rh or Ir, nor of an exchange between centres, a silylation, an addition to an oxo or a transfer of O.", "In 47 random cases with a rate, most of them small, a separate search from other random starts gave one over ten times higher in 1 (2%), by 300,000 times, and over ten times lower in 2.", "DFT refines only the potential's lowest saddle for a stage, unless that fails. "], "molecules": {"MoCl4": {"spin": "triplet", "other_spins_over_it_kJ_mol": {"singlet, as one determinant that mixes spins (⟨S²⟩ is 1.00 in ωB97M-V), so the pure spin's gap can be twice this": {"ωB97M-V": 33.9, "PW6B95-D3(BJ)": 32.3, "PBE0-D3(BJ)": 35.2, "r²SCAN-D4": 42.2}}, "reacting_bonds": ["Mo–Cl 2.22 Å, order 1.12"], "charges_e": ["Mo +0.61"], "dipole_D": 0.01, "symmetry_number": 12}, "AlH(CH3)2": {"spin": "singlet", "reacting_bonds": ["Al–H 1.59 Å, order 0.94"], "charges_e": ["Al +0.55"], "dipole_D": 0.75, "symmetry_number": 2}, "MoHCl3": {"spin": "triplet", "other_spins_over_it_kJ_mol": {"singlet, as one determinant that mixes spins (⟨S²⟩ is 1.00 in ωB97M-V), so the pure spin's gap can be twice this": {"ωB97M-V": 38.6, "PW6B95-D3(BJ)": 35.0, "PBE0-D3(BJ)": 37.9, "r²SCAN-D4": 42.8}}, "reacting_bonds": ["Mo–H 1.65 Å, order 0.98"], "charges_e": ["Mo +0.57"], "dipole_D": 0.32, "symmetry_number": 3}, "Al(CH3)2Cl": {"spin": "singlet", "reacting_bonds": ["Al–Cl 2.11 Å, order 1.14"], "charges_e": ["Al +0.58"], "dipole_D": 2.18, "symmetry_number": 2}}, "reaction_enthalpy_at_298_K_kJ_mol": {"ωB97M-V": -74.3, "PW6B95-D3(BJ)": -62.6, "PBE0-D3(BJ)": -65.0, "r²SCAN-D4": -62.4, "CCSD(T)": -71.9, "range": "11.9 kJ/mol, 18% of their mean size", "signs": "agree"}, "of_which_zero_point_kJ_mol": 2.5, "reaction_entropy_at_298_K_J_mol_K": 12.8, "ωB97M-V_reaction_free_energy_at_1_bar_kJ_mol": {"100 °C": -79.4, "200 °C": -81.2, "300 °C": -83.0, "400 °C": -84.8}, "paths": [{"whole_spin": "triplet", "tries": 64, "path": "The lowest found. A lower one may exist.", "stages": [{"no_barrier": "On the potential the free reactants can fall together into the products' complex with no barrier. ωB97X-D3(BJ) single points at 23 places on that approach, from +2 to -177 kJ/mol over those molecules in their lowest spins, show none over 4 kJ/mol, though one between two of them wouldn't show, and that functional and basis tend to bind more than ωB97M-V does."}], "lowest_complexes_found": [{"what": "the products' complex", "enthalpy_over_the_free_reactants_at_298_K_kJ_mol": {"ωB97M-V": -153.8, "PW6B95-D3(BJ)": -144.5, "PBE0-D3(BJ)": -146.2, "r²SCAN-D4": -138.2, "range": "15.6 kJ/mol, 11% of their mean size", "signs": "agree"}, "entropy_at_298_K_J_mol_K": -162.2, "parting": ["Mo–Cl 2.52 Å, order 0.55", "Al–H 3.63 Å, order 0.00"], "forming": ["Mo–H 1.65 Å, order 0.98", "Al–Cl 2.25 Å, order 0.67"], "other_bonds_between_the_two": ["Cl–Al 2.34 Å, order 0.50"], "charge_on_the_first_reactants_atoms_e": 0.0, "spin_on_them": 1.98}, {"what": "the reactants' complex", "enthalpy_over_the_free_reactants_at_298_K_kJ_mol": {"ωB97M-V": -50.0, "PW6B95-D3(BJ)": -52.5, "PBE0-D3(BJ)": -53.0, "r²SCAN-D4": -48.3, "range": "4.7 kJ/mol, 9% of their mean size", "signs": "agree"}, "entropy_at_298_K_J_mol_K": -181.2, "parting": ["Mo–Cl 2.33 Å, order 0.79", "Al–H 1.58 Å, order 0.96"], "forming": ["Mo–H 3.55 Å, order 0.00", "Al–Cl 2.34 Å, order 0.48"], "other_bonds_between_the_two": ["Mo–Al 2.96 Å, order 0.13", "Mo–C 2.43 Å, order 0.49"], "charge_on_the_first_reactants_atoms_e": 0.07, "spin_on_them": 1.93}]}], "rates": {"no_saddle": "The methods enter only by the reaction's free energy, so their agreement says nothing of the rate's error.", "°C": [100, 200, 300, 400], "log10_rate_constant_cm3_per_molecule_and_s": {"hard spheres": [-9.5, -9.4, -9.4, -9.4]}, "ωB97M-V_log10_chance_per_collision": [0.0, 0.0, 0.0, 0.0], "ωB97M-V_limited_at_300_°C_by": "the reactants' meeting, so this is only a ceiling, and the need to line up can make the real rate far lower"}, "run_times": ["search over shapes, conformers and spins, with the learned potential OrbMol-v2, 4 runs (5 to 10 atoms): 15 to 28 s each on 4 vCPUs (AMD EPYC).", "ωB97X-D3(BJ) relaxations and vibrations, and single points in four functionals, in PySCF, 2 runs (5 atoms): 934 to 1,090 s each on 16 vCPUs (AMD EPYC, Intel Xeon).", "ωB97X-D3(BJ) relaxations and vibrations, and single points in four functionals, in PySCF, 2 runs (10 atoms): 106 to 141 s each on 4 vCPUs (AMD EPYC).", "search for a reaction's path, with the learned potential OrbMol-v2 (15 atoms): 298 s on 16 vCPUs (AMD EPYC).", "ωB97X-D3(BJ) single points along a path, in PySCF (15 atoms): 2,089 s on 8 vCPUs (AMD EPYC).", "ωB97X-D3(BJ) relaxation of a complex, its vibrations, and single points in four functionals, in PySCF, 2 runs (15 atoms): 3,154 to 4,643 s each on 8 vCPUs (AMD EPYC).", "CCSD(T) in a triple-zeta basis, and MP2 in that and a quadruple-zeta one, in PySCF (5 atoms): 1,144 s on 16 vCPUs (Intel Xeon).", "CCSD(T) in a triple-zeta basis, and MP2 in that and a quadruple-zeta one, in PySCF (10 atoms): 158 s on 4 vCPUs (AMD EPYC).", "CCSD(T) in a triple-zeta basis, and MP2 in that and a quadruple-zeta one, in PySCF, 2 runs (5 to 10 atoms): 167 to 897 s each on 8 vCPUs (AMD EPYC, Intel Xeon)."]}